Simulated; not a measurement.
{"series": "Adsorption of O3 on monoclinic HfO₂(001)", "what_changes": "how the surface is ended", "about": "These values are gathered from the members' own records, and the series may have further members that aren't given here. A pair of members is compared in the methods that have both. The methods disagree on it if two put it in opposite orders, each by more than any stated margin, and it's otherwise too close to tell if one is within that margin. Signs are counted likewise. A percentage is null where the mean size is within the margin. Agreement between methods doesn't show that they're right.", "quantities": [{"quantity": "adsorption energy, in eV", "methods_and_checks": ["Plane-wave PAW DFT, with one adsorbate in a periodic slab's cell. A learned potential proposed the poses, r²SCAN+rVV10 relaxed the best, and the other functionals took its lowest structure, which they relaxed again on metals and left as it was elsewhere, so another form may be lower in them. Each value is for the lowest structure found in which the adsorbate stays whole, counted from the clean slab and the free adsorbate, and is negative for binding. A member that reacted in every start, or in effect in its lowest structure, is missing. Reactions weren't searched for and no barrier was calculated, so a member with no remark on a lower product may be only metastable too. Members can also differ in their cell, as each one's coverage shows, and unlike surfaces in their slab's thickness and in how fully they're ended."], "members": [{"member": "bare monoclinic HfO₂(001)", "note": "0.9 per nm²; O bonded to the surface's Hf at 2.09 Å, with 1 Hf–O bond of the slab opened; counted from a metastable form of the clean slab; the search also met a lower product of a reaction, at -1.97 eV in r²SCAN+rVV10", "r²SCAN+rVV10": -1.88, "rev-vdW-DF2": -1.46, "RPBE-D3": -0.94, "HSE06-D3": -1.8, "ωB97M-V": -1.94}, {"member": "fluorinated monoclinic HfO₂(001), with 7.6 bridging F per nm²", "note": "0.9 per nm²; O bonded to the surface's Hf at 2.40 Å; counted from a metastable form of the clean slab; its class is unchecked against measurements", "r²SCAN+rVV10": -0.79, "rev-vdW-DF2": -0.6, "RPBE-D3": -0.32, "HSE06-D3": -0.46, "ωB97M-V": -0.57}, {"member": "aminated monoclinic HfO₂(001), with 3.8 bridging NH₂ and 3.8 bridging OH per nm²", "note": "0.9 per nm²; O bonded to the surface's Hf at 2.12 Å, hydrogen-bonded, with 1 Hf–N bond of the slab opened; counted from a metastable form of the clean slab; the search also met a lower product of a reaction, at -1.35 eV in r²SCAN+rVV10; its class is unchecked against measurements", "r²SCAN+rVV10": -1.24, "rev-vdW-DF2": -0.98, "RPBE-D3": -0.71, "HSE06-D3": -1.23, "ωB97M-V": -1.48}, {"member": "hydroxylated monoclinic HfO₂(001), with 7.6 bridging OH per nm²", "note": "0.9 per nm²; O bonded to the surface's Hf at 2.33 Å, hydrogen-bonded; its class is unchecked against measurements", "r²SCAN+rVV10": -0.72, "rev-vdW-DF2": -0.59, "RPBE-D3": -0.37, "HSE06-D3": -0.45, "ωB97M-V": -0.4}], "agreement": {"margin": 0.05, "all methods": {"on_each_member's_sign": {"agree": 4, "disagree": 0}, "on_each_pair's_order": {"agree": 5, "disagree": 0, "too_close_to_tell": 1}}, "rev-vdW-DF2 against r²SCAN+rVV10": {"on_each_member's_sign": {"agree": 4, "disagree": 0}, "on_each_pair's_order": {"agree": 5, "disagree": 0, "too_close_to_tell": 1}, "mean_difference": 0.25, "mean_absolute_difference_as_percent_of_the_mean_size": 21.6, "mean_absolute_difference_in_changes_between_members_as_percent_of_their_mean_size": 23.9}, "RPBE-D3 against r²SCAN+rVV10": {"on_each_member's_sign": {"agree": 4, "disagree": 0}, "on_each_pair's_order": {"agree": 5, "disagree": 0, "too_close_to_tell": 1}, "mean_difference": 0.573, "mean_absolute_difference_as_percent_of_the_mean_size": 49.5, "mean_absolute_difference_in_changes_between_members_as_percent_of_their_mean_size": 46.6}, "HSE06-D3 against r²SCAN+rVV10": {"on_each_member's_sign": {"agree": 4, "disagree": 0}, "on_each_pair's_order": {"agree": 5, "disagree": 0, "too_close_to_tell": 1}, "mean_difference": 0.172, "mean_absolute_difference_as_percent_of_the_mean_size": 14.9, "mean_absolute_difference_in_changes_between_members_as_percent_of_their_mean_size": 29.3}, "ωB97M-V against r²SCAN+rVV10": {"on_each_member's_sign": {"agree": 4, "disagree": 0}, "on_each_pair's_order": {"agree": 6, "disagree": 0}, "mean_difference": 0.06, "mean_absolute_difference_as_percent_of_the_mean_size": 18.1, "mean_absolute_difference_in_changes_between_members_as_percent_of_their_mean_size": 49.9}}}]}